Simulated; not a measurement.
{"reaction": "MoOCl4 + SiF(OSiH3)3 → MoOCl3F + SiCl(OSiH3)3", "site": "SiF(OSiH3)3 stands for a fluoride. The surface is silica.", "what": "Exchange. It breaks Mo–Cl and Si–F, and makes Mo–F and Si–Cl.", "about": "In area-selective deposition, unwanted growth often starts at a few sites or flaws of the surface that should stay bare. This is one first reaction at such a site, of a precursor, a fragment of one, an inhibitor, a co-reactant or a by-product. The second reactant is a small molecule that stands for one site of a surface, and its other groups only cap the bonds that would go on into the solid. It's free in the gas, so it lacks the solid's stiffness, crowding and neighbouring sites, and a cap that bends round and binds can set a value or a trend. Each molecule is taken as a monomer, though some dimerise, as many of Al's do. The entropies and rates are those of two free molecules, so they don't give a chance of sticking to a surface. The reaction was listed by rule, so the same pair may react faster in another way, and its molecules may never have been made. A complex may be held by a cap, and needn't be the lowest. Formulas show which atoms were joined at the start, and no multiple bonds.", "method": {"program": "PySCF 2.15.1, in Gaussian basis sets with density fitting. Elements beyond Kr have scalar-relativistic core potentials, and lighter ones no relativity.", "search": "The learned potential OrbMol-v2 searched each molecule's shapes, conformers and spins. It sought the path from random guesses with the bonds half made, and by drawing the free molecules together, and followed each saddle down on both sides. Isomers of one complex are taken to interconvert freely.", "structures": "The lowest few forms of each molecule and the lowest path's saddles were relaxed in ωB97X-D3(BJ), in def2-TZVP with def2-SVP on C and H. So were that path's intermediates, and the reactants' complex and the deepest one where the potential binds them by over 34 kJ/mol, in one whole spin. That functional also gave the harmonic vibrations (by finite differences), the dipoles, the Mayer bond orders and the Hirshfeld charges, whose free atoms are spherical, spin-restricted Hartree–Fock ones.", "energies": "Single points on those structures in def2-TZVPD, with no counterpoise correction. ωB97M-V is the main method, and each molecule has the spin that is lowest in it. Open shells are unrestricted, and so is a singlet saddle, pair's complex or molecule with a partly filled d shell, where ωB97X-D3(BJ) finds that lower. Those states were tested for stability only in that functional, from which the others start. The d⁰ molecules of Cr, Ru and Os were tested too, unless a doubt says otherwise, but are taken as open shells only where all four functionals prefer that by 8 kJ/mol or more, since exact exchange favours it. Other singlet molecules are restricted and untested. r²SCAN has no exact exchange, and usually puts barriers too low. Spin–orbit coupling is left out, but for the levels of free O, OH and halogen atoms, which are from separate first-order PBE0 runs in our DFT code.", "CCSD(T)": "On restricted Hartree–Fock orbitals with a frozen core, in def2-TZVPP, plus MP2's change on going to def2-QZVPP. It isn't extrapolated to a complete basis. Transition metals' outer s and p shells, and the d shells of Ga to Br and In to I, are correlated in these valence bases with no counterpoise correction, which overbinds their saddles and complexes (by up to 26 kJ/mol, or 39%, in a few tests in MP2).", "thermal_terms": "Ideal gases at 1 bar, of rigid rotors with unscaled harmonic vibrations, each in one conformer. The entropy of modes under about 100 cm⁻¹ is damped by Grimme's formula. All the methods share these terms.", "rates": "Transition-state theory from the free reactants over each saddle, with Eckart's tunnelling. That is in series with their meeting, as hard spheres 5 Å across, and with the products' parting, by detailed balance with such a meeting (or for a single product, with its falling apart at kT/h). They're forward rates, in the limit of high pressure, with any complex in a steady state. An error of 10 kJ/mol changes one eightfold at 300 °C. The shared entropies' error can be tenfold too, and isn't in the spread."}, "known_errors": ["Against measurements on small molecules, ωB97M-V missed three of our five marks. Its reaction enthalpies are off by 7 kJ/mol on average (8%) in 27 cases with no transition metal, which passed, and by 20 (24%) in 14 with one, which missed. Its 16 rates of abstraction are off threefold on average, which passed. Its 12 other rates are off twentyfold, and their changes between like cases by 106%, which missed. The worst are its only two of transition metals: Ti(NMe2)4 with NH3 is ten million times too slow, for no known reason, and Fe(CO)4 with H2, which changes spin, 20,000 times too fast. Its 20 activation energies are off by 7 kJ/mol (42%), which missed. In that order CCSD(T), which lacks that Ti case, is off by 6%, 16%, elevenfold, eightfold and 21%. Four more cases have no calculated rate. Nearly all the rates are of silanes and germanes, and none is of Mo, W, Ru, Rh or Ir, nor of an exchange between centres, a silylation, an addition to an oxo or a transfer of O.", "In 47 random cases with a rate, most of them small, a separate search from other random starts gave one over ten times higher in 1 (2%), by 300,000 times, and over ten times lower in 2.", "DFT refines only the potential's lowest saddle for a stage, unless that fails. ", "No site's model was checked against a measurement on a surface. So a small difference between two sites may be chance."], "molecules": {"MoOCl4": {"spin": "singlet", "reacting_bonds": ["Mo–Cl 2.27 Å, order 1.09"], "charges_e": ["Mo +0.82"], "dipole_D": 0.01, "symmetry_number": 4}, "SiF(OSiH3)3": {"spin": "singlet", "reacting_bonds": ["Si–F 1.58 Å, order 1.22"], "charges_e": ["Si +0.63"], "dipole_D": 2.32, "symmetry_number": 3}, "MoOCl3F": {"spin": "singlet", "reacting_bonds": ["Mo–F 1.85 Å, order 0.90"], "charges_e": ["Mo +0.89"], "dipole_D": 0.48, "symmetry_number": 1}, "SiCl(OSiH3)3": {"spin": "singlet", "reacting_bonds": ["Si–Cl 2.06 Å, order 1.12"], "charges_e": ["Si +0.57"], "dipole_D": 0.12, "symmetry_number": 3}}, "reaction_enthalpy_at_298_K_kJ_mol": {"ωB97M-V": 33.5, "PW6B95-D3(BJ)": 43.9, "PBE0-D3(BJ)": 38.7, "r²SCAN-D4": 34.2, "CCSD(T)": 48.6, "range": "15.1 kJ/mol, 38% of their mean size", "signs": "agree"}, "of_which_zero_point_kJ_mol": -1.4, "reaction_entropy_at_298_K_J_mol_K": 20.2, "ωB97M-V_reaction_free_energy_at_1_bar_kJ_mol": {"100 °C": 26.4, "200 °C": 24.9, "300 °C": 23.5, "400 °C": 22.2}, "paths": [{"whole_spin": "singlet", "tries": 200, "path": "The lowest found. A lower one may exist.", "stages": [{"saddle_between": "the reactants' complex and the products' complex, by descents on the potential, whose saddle is like this one", "imaginary_mode_cm-1": "92i", "enthalpy_over_the_free_reactants_at_298_K_kJ_mol": {"ωB97M-V": 76.0, "PW6B95-D3(BJ)": 77.2, "PBE0-D3(BJ)": 83.4, "r²SCAN-D4": 81.1, "range": "7.4 kJ/mol, 9% of their mean size", "signs": "agree"}, "of_which_zero_point_kJ_mol": 2.6, "entropy_at_298_K_J_mol_K": -203.3, "parting": ["Mo–Cl 2.56 Å, order 0.58", "Si–F 2.01 Å, order 0.40"], "forming": ["Mo–F 2.08 Å, order 0.38", "Si–Cl 2.19 Å, order 0.74"], "charge_on_the_first_reactants_atoms_e": 0.24, "structure_Å": "Mo 0.00 0.00 0.00; Cl -0.85 1.98 0.72; Cl 1.53 -0.19 1.59; Cl 0.90 -1.58 -1.36; Cl -1.32 0.57 -2.11; O -1.25 -0.92 0.52; F 1.10 1.26 -1.24; Si 0.19 1.96 -2.89; O 1.48 1.37 -3.66; Si 3.08 1.14 -3.32; H 3.59 2.24 -2.46; H 3.30 -0.16 -2.65; H 3.79 1.15 -4.62; O -0.80 2.31 -4.17; Si -0.61 2.06 -5.79; H -0.46 0.61 -6.08; H 0.58 2.79 -6.30; H -1.83 2.57 -6.45; O 0.23 3.37 -2.10; Si -0.73 4.71 -2.27; H -0.50 5.36 -3.58; H -0.36 5.64 -1.18; H -2.16 4.33 -2.14"}], "lowest_complexes_found": [{"what": "the reactants' complex", "enthalpy_over_the_free_reactants_at_298_K_kJ_mol": {"ωB97M-V": -47.7, "PW6B95-D3(BJ)": -51.6, "PBE0-D3(BJ)": -42.4, "r²SCAN-D4": -42.8, "range": "9.2 kJ/mol, 20% of their mean size", "signs": "agree"}, "entropy_at_298_K_J_mol_K": -174.8, "parting": ["Mo–Cl 2.30 Å, order 1.02", "Si–F 1.62 Å, order 0.96"], "forming": ["Mo–F 2.55 Å, order 0.12", "Si–Cl 3.49 Å, order 0.02"], "charge_on_the_first_reactants_atoms_e": 0.03}]}], "rates": {"°C": [100, 200, 300, 400], "log10_rate_constant_cm3_per_molecule_and_s": {"ωB97M-V": [-27.7, -25.2, -23.6, -22.4], "PW6B95-D3(BJ)": [-27.8, -25.4, -23.7, -22.5], "PBE0-D3(BJ)": [-28.7, -26.0, -24.3, -23.0], "r²SCAN-D4": [-28.4, -25.8, -24.0, -22.8], "range": [1.0, 0.8, 0.7, 0.6]}, "ωB97M-V_log10_chance_per_collision": [-18.0, -15.6, -14.0, -12.9], "ωB97M-V_limited_at_300_°C_by": "a saddle", "ωB97M-V_tunnelling_factor_at_the_highest_saddle": [1.0, 1.0, 1.0, 1.0]}, "run_times": ["search over shapes, conformers and spins, with the learned potential OrbMol-v2, 4 runs (6 to 17 atoms): 21 to 50 s each on 4 vCPUs (AMD EPYC, Intel Xeon).", "ωB97X-D3(BJ) relaxations and vibrations, and single points in four functionals, in PySCF, 2 runs (6 atoms): 320 to 326 s each on 8 vCPUs (AMD EPYC).", "ωB97X-D3(BJ) relaxations and vibrations, and single points in four functionals, in PySCF, 2 runs (17 atoms): 846 to 857 s each on 16 vCPUs (AMD EPYC).", "search for a reaction's path, with the learned potential OrbMol-v2, 2 runs (23 atoms): 688 to 879 s each on 16 vCPUs (AMD EPYC, Intel Xeon).", "ωB97X-D3(BJ) saddle search and vibrations, and single points in four functionals, in PySCF (23 atoms): 3,613 s on 32 vCPUs (AMD EPYC).", "ωB97X-D3(BJ) relaxation of a complex, its vibrations, and single points in four functionals, in PySCF (23 atoms): 6,440 s on 32 vCPUs (AMD EPYC).", "CCSD(T) in a triple-zeta basis, and MP2 in that and a quadruple-zeta one, in PySCF, 2 runs (6 atoms): 504 to 806 s each on 8 vCPUs (AMD EPYC).", "CCSD(T) in a triple-zeta basis, and MP2 in that and a quadruple-zeta one, in PySCF, 2 runs (17 atoms): 2,468 to 2,596 s each on 32 vCPUs (AMD EPYC)."]}